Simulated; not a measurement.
{"formula": "Sc2TaIr9", "space_group": "P4/mmm", "property": "orbital make-up of the electronic states", "method": {"name": "r²SCAN, with Löwdin's projections of the states", "program": "our DFT code", "known_error": "In our tests on 61 crystals, our DFT code and VASP agreed within 0.05 eV on a centre and 1 point on a share nine times in ten, but another choice of orbitals often changes a share by 10 to 60% of itself, and typically moves a centre by 0.1 eV, or by 0.3 for an early metal's d and 0.7 for a metal's p."}, "notes": ["Our DFT code projects the states on free atoms' orbitals, made orthogonal by Löwdin's method, and our own script averages over energy, so counts and shares are approximate.", "A shell's centre is the mean energy of the middle 80% of its filled states, over all its element's atoms, and its marks are the means around their 10% and 90% points. Its count includes its share of the bonds, so a formally empty shell has one too.", "Energies are from the Fermi level, and states are counted down to −12 eV, or −17 for Sc 3d and Ta 5d. A shell may have gaps between its marks, so its centre is a mean and needn't be a level. Weight in a distant band can pull a mark far out, and the centre too.", "Densities of states are of both spins, and are converged to about 5%, except beside narrow peaks and in dips. Those at the Fermi level are averaged over about 0.1 eV, so beside a steep edge they take in its tail.", "The rest of the states lies in shells that aren't named, such as most elements' outer s, or in no orbital, as between the atoms. Most metals' empty p shells aren't projected on, so their neighbours' counts and shares take in part of that weight.", "The d shell of Sc is wide enough to take in part of the neighbours' states, so its weight in the filled states and at the Fermi level can be too high.", "These states are calculated without spin–orbit coupling, which would split Ir 5d and Ta 5d."], "values": {"filled_shells": {"Sc 3d": {"electrons_per_atom": 2.0, "centre_eV": -2.69, "lower_mark_eV": -5.6, "upper_mark_eV": -0.4}, "Ta 5d": {"electrons_per_atom": 3.9, "centre_eV": -3.66, "lower_mark_eV": -6.4, "upper_mark_eV": -0.8}, "Ir 5d": {"electrons_per_atom": 7.9, "centre_eV": -3.07, "lower_mark_eV": -5.6, "upper_mark_eV": -0.8}}, "states_at_the_fermi_level_per_eV_per_atom": 0.92, "mean_states_per_eV_per_atom_in_ranges_from_the_fermi_level": {"−1.5 to 0 eV": 1.12, "−0.3 to 0 eV": 1.03, "0 to 0.3 eV": 0.67, "0 to 1.5 eV": 0.46}, "shares_at_the_fermi_level_percent": {"Ir 5d": 67, "Sc 3d": 10, "Ta 5d": 5, "the rest": 18}, "states_at_the_fermi_level_per_eV_per_atom_of_its_element": {"Sc 3d": 0.56, "Ta 5d": 0.52, "Ir 5d": 0.82}}, "structure": {"cell": {"a": 3.911, "c": 11.742}, "sites": [["Sc", "2g", 0, 0, 0.3333], ["Ta", "1a", 0, 0, 0], ["Ir", "1c", 0.5, 0.5, 0], ["Ir", "2e", 0, 0.5, 0.5], ["Ir", "2h", 0.5, 0.5, 0.3324], ["Ir", "4i", 0, 0.5, 0.1622]], "relaxed_in": "r²SCAN", "starting_structure": "a guess, made by putting other elements into another crystal's structure, and relaxing or resizing it with learned potentials"}, "ground_state": {"method": "r²SCAN", "program": "our DFT code", "energy_above_hull_meV_per_atom": 9, "magnetic_order": "none"}, "notes_on_the_results": {"notes": ["Within 1.5 eV of the Fermi level the density of states, per eV and atom and averaged over about 0.1 eV, is highest (1.51) at −1.00 eV. Within 1.5 eV of the Fermi level it is lowest (0.31) at +0.85 eV."]}, "run_times": {"this_property": ["Our DFT code, r²SCAN single point with density of states (12 atoms, 243 k-points, 1,734-point k-mesh for the density of states): 20 s on 16 vCPUs (AMD EPYC)."]}}